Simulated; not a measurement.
{"formula": "Ti6Mn5Au", "space_group": "Immm", "property": "magnetocrystalline anisotropy and orbital moments", "method": {"name": "r²SCAN with spin–orbit coupling, in the projected form, by second variation, summed by tetrahedra, without the spins' canting", "program": "dft", "known_error": "On 20 ferromagnetic metals in our tests, given their measured structures and orders, it had the measured easy direction for 16 and the anisotropy constant within a factor of two for 10, but another order can reverse its sign. r²SCAN has no unique form for spins that can tilt. On 60 random magnets with small cells, in the DFT code but with smearing, older PAW data and coarser k-meshes, the spin–orbit part in its multicollinear form, which we trust less, differed from the projected form's by a median of 21%, and had the other sign for 6."}, "notes": ["The anisotropy field is 2K/M, the magnetic hardness is √(K/μ₀M²), and the bound on the energy product is for a coercivity as large as that field.", "With so heavy an element, second variation can be a third off a self-consistent result.", "The anisotropy is for 0 K, and includes the dipolar energy. We haven't tested the orbital moments against measurements.", "An element's sites are numbered as they come in the structure.", "The remaining notes are on the crystal's structure and ground state.", "r²SCAN can give a metal moments that are too large, or that the real one lacks, and can choose the wrong order.", "r²SCAN's large moments on Mn made several metals' volumes over 5% too large in our tests."], "structure": {"cell": {"a": 4.363, "b": 6.29, "c": 13.145}, "sites": [["Ti", "4g", 0, 0.23, 0], ["Ti", "8l", 0, 0.2577, 0.33], ["Mn", "2b", 0, 0.5, 0.5], ["Mn", "4i", 0, 0, 0.1684], ["Mn", "4j", 0.5, 0, 0.3303], ["Au", "2c", 0.5, 0.5, 0]], "relaxed_in": "r²SCAN", "starting_structure": "a guess, made by putting other elements into another crystal's structure, and relaxing or resizing it with learned potentials"}, "values": {"anisotropy_constant_MJ_per_m3": 0.24, "anisotropy_energy_meV_per_magnetic_atom": 0.054, "easy_axis": "c", "hard_axis": "b", "direction_is_clear_of_the_k_point_error": true, "anisotropy_field_T": 1.4, "magnetic_hardness_parameter": 1.32, "bound_on_the_energy_product_kJ_per_m3": 35, "spin_magnetisation_T": 0.42, "orbital_moments_μB": {"spins along c": {"Ti1": -0.032, "Ti2": -0.013, "Mn1": 0.012, "Mn2": 0.008, "Mn3": 0.009, "Au": 0.026}, "spins along a": {"Ti1": -0.017, "Ti2": -0.02, "Mn1": 0.007, "Mn2": 0.01, "Mn3": 0.01, "Au": 0.026}}}, "ground_state": {"method": "r²SCAN", "program": "dft", "energy_above_hull_meV_per_atom": null, "magnetic_order": "ferrimagnetic"}, "notes_on_the_results": {"notes": ["Spin–orbit coupling is added to the collinear state by second variation. In r²SCAN the spin moments within atomic spheres are Ti1 −0.89, Ti2 −0.94, Mn1 2.63, Mn2 2.76, Mn3 3.06 μB. The magnetic atoms are taken to be those of Mn1, Mn2 and Mn3.", "The easiest direction is c. Spins along a cost 0.054 meV per magnetic atom more, and along b, the hardest, 0.160. The barrier between the first two is K = 0.240 MJ/m³, to within about 0.046 from the k-points and how they are summed.", "In meV per magnetic atom, the energy along a less that along c is made of +0.0344 from spin–orbit coupling in second variation with smearing, +0.0208 from removing the smearing and −0.0010 from the dipolar fields between the atoms (without a sample's shape). Half the change in each element's spin–orbit energy is Ti +0.0074, Mn −0.0165, Au +0.0244. That splits what two elements cause together equally between them, and would add up to the first part if second order were exact. Here the shares add up to +0.0154, which is far from it, so they are at best a rough guide to which element causes the anisotropy.", "Orbital moments are means over a site's atoms, projected on orthogonalised (Löwdin) atomic orbitals, in second variation, and positive where parallel to the atom's spin.", "The dipolar part is summed over the spin density of the run without spin–orbit coupling. It leaves out each atom's field on itself, taking an atom to be all the points that lie nearest to it.", "In its projected form, r²SCAN sees the spin density only along the direction that is being tested, so a tilt of the spins away from that direction has no exchange field. Symmetry lets the spins cant when they lie along some of these directions. The projected form leaves out the energy of that canting, which can exceed the whole anisotropy, and reverse its sign.", "The finest k-mesh has 1,944 points. The directions' energies are summed on it by tetrahedra, which have no smearing but converge more slowly with the k-mesh. The density, the spin and orbital moments and the elements' shares have a Gaussian smearing of 0.1 eV. The PAW data and the cutoff, of 528 eV, are the defaults of the DFT code.", "The remaining notes are on the crystal's structure and ground state.", "The energy above the hull isn't given."]}, "run_times": {"this_property": ["r²SCAN single point (12 atoms, 243 k-points, spin-polarised): 21 s on 8 vCPUs (Intel Xeon).", "NumPy and SciPy, dipolar sum over the spin density: 5 s on 8 vCPUs (Intel Xeon).", "r²SCAN single point with force-theorem magnetic anisotropy, continued from the converged state (12 atoms, 243 k-points, 1,944-point k-mesh for the non-self-consistent bands, spin-polarised): 3.2 min on 8 vCPUs (Intel Xeon).", "Together these used 29 vCPU-minutes."]}}